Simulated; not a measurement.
{"material": "P6₃/m Si₃N₄(11-20) on P4₂/mnm GeO₂(100)", "family": "junctions of semiconductors and insulators", "design": {"substrate": "GeO2", "film": "Si3N4", "fit": 1}, "method": "One abrupt interface between two stoichiometric slabs in vacuum, at 0 K, with the film strained to the substrate. Indices are on the axes of each space group's standard setting. Each crystal was relaxed beforehand in r²SCAN+rVV10 in VASP. The learned potential PET-MAD ranked its faces and endings, and with D3 chose the arrangement, and but for magnetic metals and some other magnets set the film's thinning and inner displacements and each slab's far face, which DFT holds as they are. r²SCAN+rVV10 in our DFT code (PAW, 480 eV, dipole correction) relaxed up to 6 Å on each side of the interface, and the same atoms of each slab alone, for up to three pairs of endings. The values are those of the pair with the highest work of separation less the cost of its two cuts, which is the potential's less what the bare slabs gain in DFT. Band edges are those of the unstrained bulk crystals in HSE06, plus any spin–orbit shift from r²SCAN in VASP, lined up by the atoms' potentials in each slab's middle, and followed to the interface along any field there.", "check_against_measurements": {"summary": "The valence offsets were compared with published measurements on 103 pairs, whatever face was measured, and the conduction offsets on 40, many of them derived from measured gaps. They were 0.91 and 0.93 eV off (root mean square). Half of the valence offsets were within 0.38 eV, but 19 missed by over 1 eV, and the worst by 3.9 eV. Sorted afterwards, those with a face that is said to be made neutral by a partly filled plane, or with a warning of a field, did no better than predicting no change, and those with a gap of over 6 eV were about 1.2 eV off. The work and the dipole are unchecked. About a fifth of the library was added after this comparison: most of its magnets, ordered alloys and semimetals, every crystal of over 24 atoms, and those with Pr, Nd or a noble gas.", "properties": {"valence offset": {"bar": "missed, with a mean error in a change of 0.92 eV, against a bar of 0.35 and 1.76 for predicting no change", "least_change_taken_as_resolved": "0.95 eV"}, "conduction offset": {"bar": "missed, with a mean error in a change of 0.70 eV, against a bar of 0.35 and 1.42 for predicting no change", "least_change_taken_as_resolved": "0.95 eV"}}}, "warnings": ["Nothing tests how far the two crystals would react in time, or whether this interface could be grown. Other faces, endings or oxygen contents can give very different values."], "caution": "Some of these results are doubtful; see the notes after them.", "substrate": {"formula": "GeO2", "space_group": "P4_2/mnm", "lattice_lengths_A": [4.4, 4.4, 2.875], "face": "(100)", "cells_in_the_ending": 1, "outer_planes_before_relaxing": "O, Ge at 0.9 Å, O at 1.7 Å, O at 2.2 Å", "on_the_relaxed_bare_face": "each element's outermost atom lies at a depth of 0.0 Å for O and 1.0 Å for Ge", "hse06_gap_eV": 3.75, "r2scan_rvv10_gap_without_spin_orbit_coupling_eV": 2.51, "spin_orbit_coupling_included": true, "bare_ionisation_energy_eV": 9.57, "bare_electron_affinity_eV": 5.82}, "film": {"formula": "Si3N4", "space_group": "P6_3/m", "lattice_lengths_A": [7.597, 7.597, 2.903], "face": "(11-20)", "cells_in_the_ending": 1, "outer_planes_before_relaxing": "N, Si₂N at 1.0 Å, N at 1.4 Å, SiN₂ at 2.4 Å (the cut goes through a plane of Si₂N₂, and leaves it partly filled, with N)", "on_the_relaxed_bare_face": "each element's outermost atom lies at a depth of 0.0 Å for N and 0.6 Å for Si", "note": "The lattice lengths are the unstrained crystal's, and the bare levels the strained film's.", "hse06_gap_eV": 5.79, "r2scan_rvv10_gap_without_spin_orbit_coupling_eV": 4.97, "spin_orbit_coupling_included": false, "bare_ionisation_energy_eV": 10.13, "bare_electron_affinity_eV": 4.34}, "fit": "1 cell of Si₃N₄(11-20) on 3 of GeO₂(100), with [0001] along [001], in 37.9 Å² and 142 atoms; the film is strained by +0.3% and −0.9% in the plane and +0.2% along its normal", "values": {"valence_offset_eV": 0.17, "conduction_offset_eV": 2.21, "work_of_separation_J_per_m2": 1.86, "shortest_distance_across_A": 1.61, "interface_dipole_eV": 0.73, "alignment": "staggered (type II), with the lower conduction edge in GeO₂ and the higher valence edge in Si₃N₄"}, "standard_errors": {}, "definitions": {"valence_offset_eV": "The film's valence edge less the substrate's.", "conduction_offset_eV": "The film's conduction edge less the substrate's.", "work_of_separation_J_per_m2": "The energy to part the interface into two relaxed slabs, with the film still strained.", "shortest_distance_across_A": "The shortest distance between an atom of the substrate and one of the film.", "interface_dipole_eV": "How far joining raises the film's levels against the substrate's, from where a common vacuum level puts them."}, "search": ["the learned potential PET-MAD, with D3's dispersion, relaxed 32 placings of 2 pairs of endings, and has a work of separation of 1.87 J/m² for this one", "GeO₂ ends, before relaxing and in one cell of its face, in O, Ge at 0.9 Å, O at 1.7 Å, O at 2.2 Å", "Si₃N₄ ends, before relaxing and in one cell of its face, in N, Si₂N at 1.0 Å, N at 1.4 Å, SiN₂ at 2.4 Å (the cut goes through a plane of Si₂N₂, and leaves it partly filled, with N)"], "other_endings": ["in the same DFT with Si₃N₄ ending in Si₂N, N at 1.1 Å, N at 1.4 Å, SiN₂ at 2.3 Å (the cut goes through a plane of Si₂N₂, and leaves it partly filled, with Si₂N), which ranks 0.84 J/m² behind: valence offset +4.18 eV, conduction offset +6.22 eV, dipole +0.85 eV and work of separation 1.50 J/m², with a bare ionisation energy of 6.24 eV for Si₃N₄ and Si–O nearest across (its joined cell's furthest atom, of O, moved 1.54 Å; less sure, for a field in a slab, charge in r²SCAN's own bands, states deep in a bare slab's gap, a rearranged joined cell and the start of a reaction or of mixing)"], "bonding": "shortest distance across 1.61 Å (Si–O, the film's atom first); contacts within 1.17 times their covalent radii and 0.7 Å of both atoms' shortest: Si–O 5.3 per nm² at 1.61–1.82 Å, N–Ge 5.3 per nm² at 1.90–2.00 Å", "structure": {"cell_A": [[2.875, 0.0, 0.0], [0.0, 13.199, 0.0], [0.0, 0.0, 51.2]], "symbols": "O Ge O O Ge O O Ge O O Ge O O Ge O O Ge O O Ge O O Ge O O Ge O O Ge O O Ge O O Ge O O Ge O O Ge O O Ge O O Ge O O Ge O O Ge O O Ge O O Ge O O Ge O O Ge O O Ge O O Ge O N Si N Si N Si N N Si N N Si N Si Si N Si N N Si N N Si N N Si N Si Si N Si N N Si N N Si N N Si N Si Si N Si N N Si N N Si N N Si N Si Si N Si N N Si N N Si N Si N Si N", "substrate_atoms": 72, "positions_from_the_learned_potential_A": [[2.87, 1.6, 6.75], [1.44, 2.12, 7.72], [0.0, 3.2, 8.49], [1.44, 0.92, 9.1], [0.0, 0.0, 9.92], [1.44, 3.54, 10.76], [2.88, 1.34, 11.27], [1.44, 2.2, 12.12], [0.0, 3.06, 12.98], [1.44, 0.86, 13.46], [0.0, 0.0, 14.32], [1.44, 3.54, 15.18], [0.0, 1.34, 15.66], [1.44, 2.2, 16.52], [0.0, 3.06, 17.38], [1.44, 0.86, 17.86], [0.0, 0.0, 18.72], [1.44, 3.53, 19.5], [2.87, 1.22, 20.1], [1.43, 2.28, 20.89], [2.87, 3.03, 21.65], [1.44, 0.92, 22.47], [0.0, 13.17, 23.1], [0.0, 3.37, 24.16], [2.87, 6.0, 6.75], [1.44, 6.52, 7.72], [0.0, 7.6, 8.49], [1.44, 5.32, 9.1], [0.0, 4.4, 9.92], [1.44, 7.94, 10.76], [2.88, 5.74, 11.27], [1.44, 6.6, 12.12], [0.0, 7.46, 12.98], [1.44, 5.26, 13.46], [0.0, 4.4, 14.32], [1.44, 7.94, 15.18], [0.0, 5.74, 15.66], [1.44, 6.6, 16.52], [0.0, 7.46, 17.38], [1.44, 5.26, 17.86], [0.0, 4.4, 18.72], [1.44, 7.97, 19.6], [2.87, 5.69, 20.22], [1.44, 6.49, 21.14], [0.0, 7.56, 21.78], [1.44, 5.48, 22.67], [1.44, 4.35, 23.97], [2.87, 7.74, 24.29], [2.87, 10.4, 6.75], [1.44, 10.92, 7.72], [0.0, 12.0, 8.49], [1.44, 9.72, 9.1], [0.0, 8.8, 9.92], [1.44, 12.34, 10.76], [2.88, 10.14, 11.27], [1.44, 11.0, 12.12], [0.0, 11.85, 12.98], [1.44, 9.65, 13.46], [0.0, 8.8, 14.32], [1.44, 12.34, 15.18], [0.0, 10.14, 15.66], [1.44, 11.0, 16.52], [0.0, 11.85, 17.38], [1.44, 9.65, 17.86], [0.0, 8.8, 18.72], [1.44, 12.31, 19.56], [2.87, 10.17, 20.11], [1.44, 11.04, 20.84], [2.87, 11.87, 21.83], [1.44, 9.65, 22.22], [0.0, 8.96, 23.01], [1.44, 12.64, 24.29], [1.43, 7.21, 44.45], [2.87, 7.62, 43.86], [2.87, 9.55, 43.58], [1.43, 10.31, 43.16], [2.87, 0.53, 43.16], [1.43, 0.21, 42.47], [1.43, 11.56, 42.1], [2.87, 7.27, 42.02], [2.87, 5.86, 41.17], [1.44, 4.97, 40.96], [1.44, 0.73, 40.72], [2.87, 8.35, 40.72], [1.44, 9.27, 40.6], [1.44, 11.04, 40.5], [2.87, 1.16, 39.91], [2.87, 2.92, 39.68], [1.44, 3.82, 39.61], [2.87, 11.39, 39.64], [0.0, 7.04, 39.43], [1.44, 6.63, 38.47], [1.44, 4.94, 38.27], [2.87, 0.54, 38.28], [2.87, 12.03, 38.06], [1.44, 11.52, 37.24], [1.44, 7.37, 36.91], [0.0, 1.58, 36.9], [1.44, 2.54, 36.88], [1.44, 4.26, 36.68], [2.87, 7.82, 36.06], [2.87, 9.55, 35.87], [1.44, 10.5, 35.85], [2.87, 4.71, 35.83], [0.0, 0.56, 35.5], [1.44, 0.06, 34.68], [1.44, 11.54, 34.47], [2.87, 7.14, 34.47], [2.87, 5.43, 34.26], [1.44, 4.93, 33.44], [1.44, 0.77, 33.11], [0.0, 8.18, 33.09], [1.44, 9.14, 33.07], [1.44, 10.86, 32.88], [2.87, 1.23, 32.26], [2.87, 2.95, 32.07], [1.44, 3.9, 32.04], [2.87, 11.31, 32.03], [0.0, 7.16, 31.69], [1.44, 6.66, 30.88], [1.44, 4.94, 30.65], [0.0, 0.59, 30.7], [0.0, 12.08, 30.43], [1.44, 11.78, 29.47], [1.44, 7.33, 29.34], [0.0, 1.64, 29.33], [1.44, 2.56, 29.27], [1.44, 4.29, 29.03], [0.0, 7.73, 28.52], [0.0, 9.47, 28.39], [1.44, 10.07, 27.66], [0.0, 4.68, 28.17], [0.0, 0.51, 27.99], [1.44, 12.76, 27.92], [1.44, 11.54, 26.76], [0.0, 7.08, 26.96], [0.0, 5.41, 26.56], [1.44, 5.09, 25.7], [0.0, 8.29, 25.8], [1.44, 9.2, 26.1], [1.44, 10.99, 25.06], [0.0, 10.49, 24.3]], "relaxed_positions_A": [[2.87, 1.6, 6.75], [1.44, 2.12, 7.72], [0.0, 3.2, 8.49], [1.44, 0.92, 9.1], [0.0, 0.0, 9.92], [1.44, 3.54, 10.76], [2.88, 1.34, 11.27], [1.44, 2.2, 12.12], [0.0, 3.06, 12.98], [1.44, 0.86, 13.46], [0.0, 0.0, 14.32], [1.44, 3.54, 15.18], [0.0, 1.34, 15.66], [1.44, 2.2, 16.52], [0.0, 3.06, 17.38], [1.44, 0.86, 17.86], [0.0, 0.0, 18.72], [1.44, 3.52, 19.49], [2.88, 1.22, 20.1], [1.44, 2.28, 20.89], [2.88, 3.04, 21.64], [1.44, 0.93, 22.47], [0.0, 13.18, 23.1], [0.0, 3.35, 24.15], [2.87, 6.0, 6.75], [1.44, 6.52, 7.72], [0.0, 7.6, 8.49], [1.44, 5.32, 9.1], [0.0, 4.4, 9.92], [1.44, 7.94, 10.76], [2.88, 5.74, 11.27], [1.44, 6.6, 12.12], [0.0, 7.46, 12.98], [1.44, 5.26, 13.46], [0.0, 4.4, 14.32], [1.44, 7.94, 15.18], [0.0, 5.74, 15.66], [1.44, 6.6, 16.52], [0.0, 7.46, 17.38], [1.44, 5.26, 17.86], [0.0, 4.4, 18.72], [1.44, 7.97, 19.59], [2.88, 5.69, 20.21], [1.44, 6.49, 21.13], [0.0, 7.55, 21.77], [1.44, 5.48, 22.66], [1.44, 4.34, 23.95], [2.88, 7.72, 24.28], [2.87, 10.4, 6.75], [1.44, 10.92, 7.72], [0.0, 12.0, 8.49], [1.44, 9.72, 9.1], [0.0, 8.8, 9.92], [1.44, 12.34, 10.76], [2.88, 10.14, 11.27], [1.44, 11.0, 12.12], [0.0, 11.85, 12.98], [1.44, 9.65, 13.46], [0.0, 8.8, 14.32], [1.44, 12.34, 15.18], [0.0, 10.14, 15.66], [1.44, 11.0, 16.52], [0.0, 11.85, 17.38], [1.44, 9.65, 17.86], [0.0, 8.8, 18.72], [1.44, 12.31, 19.55], [2.88, 10.17, 20.11], [1.44, 11.04, 20.84], [2.88, 11.87, 21.83], [1.44, 9.64, 22.22], [0.0, 8.95, 23.01], [1.44, 12.65, 24.29], [1.43, 7.2, 44.48], [2.87, 7.61, 43.89], [2.87, 9.54, 43.61], [1.43, 10.29, 43.19], [2.87, 0.52, 43.19], [1.43, 0.19, 42.5], [1.43, 11.55, 42.13], [2.87, 7.26, 42.04], [2.87, 5.85, 41.19], [1.43, 4.96, 40.99], [1.44, 0.72, 40.74], [2.87, 8.34, 40.75], [1.44, 9.26, 40.62], [1.44, 11.03, 40.52], [2.87, 1.14, 39.94], [2.87, 2.9, 39.71], [1.44, 3.81, 39.64], [2.87, 11.38, 39.67], [-0.0, 7.03, 39.46], [1.44, 6.61, 38.49], [1.44, 4.93, 38.3], [2.87, 0.53, 38.3], [2.87, 12.01, 38.09], [1.43, 11.51, 37.27], [1.44, 7.36, 36.94], [-0.0, 1.57, 36.93], [1.44, 2.53, 36.9], [1.44, 4.25, 36.71], [2.87, 7.81, 36.09], [2.87, 9.53, 35.9], [1.43, 10.49, 35.87], [2.87, 4.7, 35.86], [0.0, 0.55, 35.53], [1.44, 0.05, 34.71], [1.44, 11.53, 34.49], [2.87, 7.13, 34.5], [2.87, 5.41, 34.28], [1.43, 4.91, 33.46], [1.44, 0.76, 33.13], [-0.0, 8.17, 33.12], [1.44, 9.13, 33.1], [1.44, 10.85, 32.9], [2.87, 1.21, 32.28], [2.87, 2.94, 32.09], [1.43, 3.89, 32.07], [2.87, 11.3, 32.05], [0.0, 7.15, 31.72], [1.44, 6.65, 30.9], [1.44, 4.93, 30.68], [-0.0, 0.57, 30.72], [-0.0, 12.06, 30.45], [1.44, 11.76, 29.5], [1.44, 7.3, 29.35], [-0.0, 1.62, 29.35], [1.44, 2.55, 29.29], [1.44, 4.28, 29.06], [0.0, 7.71, 28.53], [0.0, 9.45, 28.38], [1.44, 10.03, 27.65], [0.0, 4.68, 28.19], [-0.0, 0.48, 28.02], [1.44, 12.74, 27.94], [1.44, 11.52, 26.78], [0.0, 7.06, 26.97], [0.0, 5.38, 26.57], [1.44, 5.05, 25.71], [0.0, 8.27, 25.8], [1.44, 9.18, 26.09], [1.44, 10.99, 25.06], [0.0, 10.49, 24.29]], "largest_force_eV_per_A": 0.054}, "notes_on_the_results": {"warnings": ["The slab of Si₃N₄ carries a field, by which its levels are put 0.24 eV higher at the interface than in its middle. The values are less sure for that.", "Alone, the slab of Si₃N₄ has states deep in its gap, as a face that isn't fully reconstructed does. Its bare levels, the dipole and the work may therefore be far from a real surface's, and so may the line-up where the crystals hardly bond.", "The joined cell has rearranged, moving an atom of Ge in GeO₂ by 1.7 Å, and another search could end elsewhere.", "The crystals have begun to react or mix, and the values include that. These atoms have lost at least half of their shortest bonds to their own crystal, and are bonded to the other: 1 O of GeO₂ (from Ge to Si)."]}, "run_times": ["structure search with the learned potential PET-MAD and D3 (142 atoms): 597 s on 16 vCPUs (AMD EPYC).", "r²SCAN+rVV10 potentials and edges of a bulk crystal in our DFT code, 2 runs (6 to 14 atoms): 4 to 7 s each on 16 vCPUs (AMD EPYC).", "HSE06 band edges of a bulk crystal in our DFT code, 2 runs (6 to 14 atoms): 5 to 12 s each on 16 vCPUs (AMD EPYC).", "r²SCAN+rVV10 relaxation of a slab in our DFT code, 5 runs (70 to 142 atoms): 58 to 1,861 s each on 16 vCPUs (AMD EPYC, Intel Xeon).", "r²SCAN+rVV10 single point of a slab in our DFT code, 5 runs (70 to 142 atoms): 32 to 119 s each on 16 vCPUs (AMD EPYC)."]}